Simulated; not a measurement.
{"formula": "PdSnP", "space_group": "P2_1/c", "property": "plasma frequency and Fermi velocity", "method": {"name": "r²SCAN", "program": "The DFT code and BoltzTraP2 26.3.1", "known_error": "In our tests on 28 metals, its plasma frequencies missed the measured ones by 13% in the median and were mostly too high, most of all in the magnets Fe and FeSn, at 1.7 and 2.6 times the measured."}, "notes": ["BoltzTraP2 interpolated the bands from 1816 irreducible k-points. The sums over the Fermi surface are at 300 K, without spin–orbit coupling. The plasma frequency is Drude's, unscreened. All electrons are taken to have one mean free path λ, which isn't calculated. Correlations that make electrons heavier are left out."], "values": {"plasma_frequency_eV": 2.06, "rms_fermi_velocity_1e5_m_per_s": 4.69, "resistivity_times_mean_free_path_1e-16_ohm_m2": 59.6, "lowest_plasma_frequency_eV": 1.41, "highest_plasma_frequency_eV": 2.84, "resistivity_times_mean_free_path_along_best_axis_1e-16_ohm_m2": 32.8, "resistivity_times_mean_free_path_along_worst_axis_1e-16_ohm_m2": 113}, "structure": {"cell": {"a": 6.715, "b": 6.345, "c": 6.396, "beta": 121.91}, "sites": [["Pd", "4e", 0.2086, 0.0178, 0.497], ["Sn", "4e", 0.3369, 0.6283, 0.6873], ["P", "4e", 0.1551, 0.1328, 0.8233]], "relaxed_in": "r²SCAN", "starting_structure": "a guess, made by putting other elements into a known structure and scaling its cell"}, "ground_state": {"method": "r²SCAN", "program": "dft", "energy_above_hull_meV_per_atom": 78, "magnetic_order": "none"}, "notes_on_the_results": {"notes": ["The plasma frequency is 2.84 eV at 16° from a, 1.65 at 16° from the normal to the ab plane and 1.41 along b, with a root mean square of 2.06. On their own k-mesh, these sums have 0.14 states per eV and atom at the Fermi level.", "The resistivity times λ is 32.8 × 10⁻¹⁶ Ω m² at 14° from a, 91.2 at 14° from the normal to the ab plane and 113 along b, with a harmonic mean of 59.6."]}, "run_times": {"this_property": ["r²SCAN single point with band energies, 8 runs (12 atoms, 180 k-points): from 12 s (bands at 96 k-points) to 37 s (bands at 908 k-points) on 16 vCPUs (AMD EPYC), summing to 3.4 min.", "BoltzTraP2, band interpolation and Boltzmann transport, 4 runs (12 atoms): from 3 s (5 bands, 96 irreducible k-points) to 16 s (6 bands, 1,816 irreducible k-points) on 4 vCPUs (AMD EPYC), summing to 26 s.", "Together these used 56 vCPU-minutes."]}}